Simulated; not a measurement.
{"series": "Adsorption of the methylaluminium chlorides on bare monoclinic HfO₂(-111), beyond DFT", "what_changes": "the number of Cl", "about": "These values are gathered from the members' own records, and the series may have further members that aren't given here. A pair of members is compared in the methods that have both. The methods disagree on it if two put it in opposite orders, each by more than any stated margin, and it's otherwise too close to tell if one is within that margin. Signs are counted likewise. A percentage is null where the mean size is within the margin. Agreement between methods doesn't show that they're right.", "quantities": [{"quantity": "adsorption energy, in eV", "methods_and_checks": ["Plane-wave PAW DFT, with one adsorbate in a periodic slab's cell. A learned potential proposed the poses, r²SCAN+rVV10 relaxed the best, and the other functionals took its lowest structure, which they relaxed again on metals and left as it was elsewhere, so another form may be lower in them. Each value is for the lowest structure found in which the adsorbate stays whole, counted from the clean slab and the free adsorbate, and is negative for binding. A member that reacted in every start, or in effect in its lowest structure, is missing. Reactions weren't searched for and no barrier was calculated, so a member with no remark on a lower product may be only metastable too. Members can also differ in their cell, as each one's coverage shows, and unlike surfaces in their slab's thickness and in how fully they're ended. The methods beyond DFT are single points on r²SCAN+rVV10's structures. The RPA takes the whole slab and PBEsol's orbitals, and rSE adds renormalised single excitations. A CCSD(T)-corrected value is RPA+rSE's on the slab, or failing that r²SCAN+rVV10's, plus CCSD(T)'s difference from it on a capped cluster."], "members": [{"member": "AlMe3", "note": "0.8 per nm²; Al bonded to the surface's O at 1.79 Å; counted from the monomer, though its vapour can be largely dimers; in r²SCAN+rVV10 its class is unchecked against measurements; in RPA+rSE its class is unchecked against measurements", "RPA+rSE": -2.26, "RPA": -2.1, "r²SCAN+rVV10": -2.38, "rev-vdW-DF2": -1.98, "RPBE-D3": -1.87, "HSE06-D3": -2.49, "ωB97M-V": -2.42}, {"member": "AlMe2Cl", "note": "0.8 per nm²; Al bonded to the surface's O at 1.76 Å; counted from the monomer, though its vapour can be largely dimers; in r²SCAN+rVV10 its class is unchecked against measurements; in RPA+rSE its class is unchecked against measurements", "RPA+rSE": -2.83, "RPA": -2.68, "r²SCAN+rVV10": -2.94, "rev-vdW-DF2": -2.51, "RPBE-D3": -2.32, "HSE06-D3": -3.08, "ωB97M-V": -3.0}, {"member": "AlCl3", "note": "0.8 per nm²; Al bonded to the surface's O at 1.74 Å; counted from the monomer, though its vapour can be largely dimers; in r²SCAN+rVV10 its class is unchecked against measurements; in RPA+rSE its class is unchecked against measurements", "RPA+rSE": -3.49, "RPA": -3.37, "r²SCAN+rVV10": -3.6, "rev-vdW-DF2": -3.15, "RPBE-D3": -2.93, "HSE06-D3": -3.79, "ωB97M-V": -3.7}], "agreement": {"margin": 0.05, "all methods": {"on_each_member's_sign": {"agree": 3, "disagree": 0}, "on_each_pair's_order": {"agree": 3, "disagree": 0}}, "RPA against RPA+rSE": {"on_each_member's_sign": {"agree": 3, "disagree": 0}, "on_each_pair's_order": {"agree": 3, "disagree": 0}, "mean_difference": 0.143, "mean_absolute_difference_as_percent_of_the_mean_size": 5.0, "mean_absolute_difference_in_changes_between_members_as_percent_of_their_mean_size": 3.3}, "r²SCAN+rVV10 against RPA+rSE": {"on_each_member's_sign": {"agree": 3, "disagree": 0}, "on_each_pair's_order": {"agree": 3, "disagree": 0}, "mean_difference": -0.113, "mean_absolute_difference_as_percent_of_the_mean_size": 4.0, "mean_absolute_difference_in_changes_between_members_as_percent_of_their_mean_size": 0.8}, "rev-vdW-DF2 against RPA+rSE": {"on_each_member's_sign": {"agree": 3, "disagree": 0}, "on_each_pair's_order": {"agree": 3, "disagree": 0}, "mean_difference": 0.313, "mean_absolute_difference_as_percent_of_the_mean_size": 11.0, "mean_absolute_difference_in_changes_between_members_as_percent_of_their_mean_size": 4.9}, "RPBE-D3 against RPA+rSE": {"on_each_member's_sign": {"agree": 3, "disagree": 0}, "on_each_pair's_order": {"agree": 3, "disagree": 0}, "mean_difference": 0.487, "mean_absolute_difference_as_percent_of_the_mean_size": 17.0, "mean_absolute_difference_in_changes_between_members_as_percent_of_their_mean_size": 13.8}, "HSE06-D3 against RPA+rSE": {"on_each_member's_sign": {"agree": 3, "disagree": 0}, "on_each_pair's_order": {"agree": 3, "disagree": 0}, "mean_difference": -0.26, "mean_absolute_difference_as_percent_of_the_mean_size": 9.1, "mean_absolute_difference_in_changes_between_members_as_percent_of_their_mean_size": 5.7}, "ωB97M-V against RPA+rSE": {"on_each_member's_sign": {"agree": 3, "disagree": 0}, "on_each_pair's_order": {"agree": 3, "disagree": 0}, "mean_difference": -0.18, "mean_absolute_difference_as_percent_of_the_mean_size": 6.3, "mean_absolute_difference_in_changes_between_members_as_percent_of_their_mean_size": 4.1}}}]}